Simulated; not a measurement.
{"what": "One Xe atom of 25 eV hits Si(100)-(2×1), with one F on each dimer atom, along the normal, as an ion from a plasma would", "aimed_at": "point 1 of an evenly scattered sequence", "series": "Other records change one of the energy, the projectile, the angle, the aim and the surface.", "method": "Born–Oppenheimer dynamics on r²SCAN forces from plane-wave PAW DFT in VASP, at a cutoff of 400 eV, with the PAW files Si_GW, H_GW, F_GW_new and Xe_GW, the Γ point, Gaussian smearing of 0.08 eV and no dipole correction. Our script moved the atoms by velocity Verlet, with a varying time step. The slab was relaxed in r²SCAN, to forces of 0.02 eV/Å, and starts at rest, with no thermal or zero-point motion. The Xe arrives as a neutral atom with 25 eV far from the surface, and stands for an ion that has been neutralised on its way in. The atoms at the slab's back are on weak springs, with friction and a mass of at least 16 daltons, so that they take up the shock as a deep solid would. Atoms over 6.1 Å to the side of the first contact have a weaker friction, which takes up what would have spread sideways, unless the projectile has touched them or they're off their sites. Spin-polarised states are tried as atoms come loose. They're also tried every 70 steps while a bond is broken. From 687 fs on, up to 32 more trials come every four steps while a recoil of B, C, N, O, S, Se, Mo or W that has been torn from its bonds has no moment, or has come back with a high spin (when a lower one is tried), and up to 20 of them every ten steps while a bond is broken and there's no spin. A torn recoil counts as loose. If a trial's state is lower, and the atom or group that gains the moment is loose, that gets the difference back as motion, having been pulled back by too high a state. Otherwise the difference is lost. Whatever comes clear of the slab is taken out of the cell, and its energy is corrected for the rest of its way by calculating it and the slab apart. The run ends 60 fs after the last atom had 1 eV or was on its way out, or at a limit of time or steps. It goes on for up to 510 fs after the hardest collision while a halogen, or a projectile heavier than He, is driven in and most of the energy is potential, since it may then rebound. If a bond has changed, an atom other than H is over 2 Å from its place, or the slab has gained or lost an atom, it's then relaxed with its back held, which is a sudden quench.", "surface": "The slab was cut from the bulk crystal, with 7 atomic layers and an H-capped back. The lowest 2 layers and their H are held. For this impact it was repeated sideways, to 2 times the area and thickened by 2.7 Å of its crystal. The cell is Si₁₄₄F₁₆H₃₂, over 236 Å², and 13.2 Å thick. Here only 64 atoms count as its back, and the rest are free.", "known_errors": "This is one trajectory, and no yield or mean. The first collision changes smoothly with the aim and the energy, but what leaves and what damage stays can change wholly with a shift of a few tenths of an Å, as a real surface's vibrations would bring. The surface is undamaged, where one under a plasma is soon disordered. The electrons stay in their ground state, so an ion's neutralisation energy and any heating of the electrons are left out. Along the part of its path that lies no more than 1 Å outside the slab, Lindhard and Scharff's formula puts the projectile's loss to them at 1.6 eV (6% of its energy), which is only a rough guide for so slow an atom. The usual cells' sizes and frictions were tested with the learned potential NEP89 and a ZBL repulsion, on 780 impacts of Ar at 25 to 75 eV on 13 surfaces, against cells of about 800 to 1,500 atoms, which for the amorphous ones were wider but no deeper. The projectile's fate was the same in 97%, and the energy that it kept differed by a mean 0.4% of the impact's. Where either cell lost an atom off its top, both lost as many in about 70%. The counts of broken bonds differed by 28% of their mean. This sort of impact hasn't been checked against measurements.", "doubts": ["Some of these results are doubtful; see the notes after them."], "depths": "Depths count down from the host's top, which is the highest atom of its own elements in the slab at rest, outside any loose molecule, and are negative above that. Bonds are judged by distance.", "first_atoms_near_the_line_of_flight_in_r²SCAN": [{"atom": "Si", "depth_Å": 2.46, "off_the_line_by_Å": 1.31, "bonded_to": "4 Si", "its_shortest_bond_Å": 2.37}, {"atom": "Si", "depth_Å": 3.85, "off_the_line_by_Å": 0.63, "bonded_to": "4 Si", "its_shortest_bond_Å": 2.37}, {"atom": "Si", "depth_Å": 5.28, "off_the_line_by_Å": 1.89, "bonded_to": "4 Si", "its_shortest_bond_Å": 2.34}, {"atom": "Si", "depth_Å": 8.01, "off_the_line_by_Å": 1.31, "bonded_to": "4 Si", "its_shortest_bond_Å": 2.34}], "outcome_in_r²SCAN": "The Xe is still trapped at the end, and once relaxed lies 2.4 Å beneath the host's top, 2.67 Å from the nearest Si. Nothing leaves within 702 fs. Once relaxed, atoms of the slab that have moved by over 1 Å: 4 Si (the deepest began 3.8 Å beneath the host's top), of which 1 took a like atom's place. The furthest move is 2.09 Å. Bonds between its remaining atoms that are broken: 5 Si–Si. New ones: 8 Si–Si (2.34 to 2.59 Å).", "the_trajectory_in_r²SCAN": {"fs": 702, "steps": 244, "the_projectile's_greatest_depth_Å": 3.51, "its_closest_approaches_Å": {"F": 2.38, "Si": 2.26}, "falls_to_a_lower_electronic_state": ["0.19 eV at 183 fs"], "greatest_kinetic_energy_of_one_of_the_slab's_atoms_eV": {"Si": {"in_the_trajectory": 1.48, "from_a_head-on_collision_of_two_free_atoms": 14.52}, "F": {"in_the_trajectory": 1.1, "from_a_head-on_collision_of_two_free_atoms": 11.04}}, "where_the_energy_is_at_the_end_eV": {"the_motion_of_all_that_left": 0.0, "the_motion_of_all_that_stayed": 2.68, "potential_energy": 14.48, "taken_up_by_friction": 8.02, "lost_in_changes_of_electronic_state": 0.19, "lost_by_the_total's_error": -0.37}, "some_steps": {"columns": ["fs", "the projectile's depth, Å", "its kinetic energy, eV", "its nearest atom, Å", "the slab's kinetic energy, eV", "the potential energy, eV"], "rows": [[1.3, -4.49, 25.02, "F 3.63", 0.0, -0.02], [11.6, -3.87, 24.95, "F 3.14", 0.0, 0.05], [22.3, -3.22, 24.54, "F 2.71", 0.01, 0.45], [33.2, -2.57, 23.41, "F 2.42", 0.2, 1.41], [44.5, -1.92, 22.2, "F 2.43", 1.11, 1.71], [55.9, -1.27, 21.71, "F 2.72", 1.95, 1.36], [67.5, -0.63, 20.54, "Si 2.96", 1.69, 2.77], [79.6, 0.02, 17.72, "Si 2.67", 1.42, 5.85], [96.1, 0.79, 11.91, "Si 2.29", 2.62, 10.46], [135.1, 1.97, 3.59, "Si 2.42", 5.19, 16.16], [297.1, 3.5, 0.12, "Si 2.59", 5.66, 17.23], [507.1, 2.41, 0.33, "Si 2.85", 4.69, 14.64], [675.1, 1.81, 0.01, "Si 3.16", 3.53, 13.96]]}}, "the_hardest_collision": {"about": "The step with the greatest force on the projectile, before anything had left. Its potential energy counts from the slab at rest and the projectile far away, and is a single point in each method on r²SCAN's structures. ", "fs": 96.1, "depth_Å": 0.79, "nearest_atom": "Si", "distance_Å": 2.29, "r²SCAN_force_eV_per_Å": 10.6, "the_projectile's_kinetic_energy_eV": 11.91, "potential_energy_eV": {"r²SCAN": 10.46, "r²SCAN+rVV10": 10.11, "PBEsol": 9.07, "RPBE": 10.92}, "the_methods'_spread": "1.85 eV, which is 7% of the impact's energy"}, "afterwards": {"about": "The slab was relaxed in r²SCAN to forces of 0.04 eV/Å, which can leave a few tenths of an eV of strain. The lasting energy is that of this slab over the untouched slab's and the free projectile's. The other methods' are single points on r²SCAN's structures. One k-point couples the damage to its periodic images, so each method's value includes +0.49 eV, by which a shifted 2×2 mesh changes r²SCAN's on the same structures.", "lasting_energy_eV (negative is downhill)": {"r²SCAN": 10.96, "r²SCAN+rVV10": 10.63, "PBEsol": 9.18, "RPBE": 10.35}, "methods_on_its_sign": "they agree", "starting_places_with_no_like_atom_within_1_Å": "3 Si", "net_moment_before_and_after_μB": [0.0, 1.9], "the_projectile's_place": "-0.13 -0.20 -2.35", "the_furthest_moves_of_over_1_Å": ["Si from 2.21 2.35 -3.85 to 3.49 3.59 -4.95", "Si from 0.85 1.00 -2.46 to 2.08 2.19 -3.62", "Si from -1.87 -1.72 -2.46 to -2.66 -2.56 -1.80", "Si from -0.51 -0.37 -3.85 to -1.08 -0.94 -4.74"]}, "starting_structure": {"about": "36 atoms at and beneath the first contact, relaxed in r²SCAN. All places are in Cartesian Å, with x and y from the aim, and z from the host's top. The line of flight crosses x = y = 0 at z = 3.50.", "cell": [[10.872, 10.872, 0.0], [-10.872, 10.872, 0.0], [0.0, 0.0, 27.2]], "r²SCAN_gap_on_these_k-points_eV": 1.16, "atoms": ["F -2.00 1.12 1.52", "F 0.72 3.84 1.52", "F -4.72 -1.60 1.52", "F 3.43 -4.32 1.52", "F 0.96 -1.85 1.51", "F 3.68 0.87 1.51", "F -1.75 -4.56 1.51", "Si 1.35 -2.23 0.00", "Si -2.38 1.50 0.00", "Si 4.07 0.49 0.00", "Si 0.34 4.22 0.00", "Si 3.06 -3.94 0.00", "Si -1.37 -4.94 0.00", "Si -4.09 3.21 0.00", "Si -5.09 -1.22 0.00", "Si -0.57 2.41 -1.19", "Si -3.29 -0.31 -1.19", "Si 4.87 -3.03 -1.19", "Si 2.26 -0.42 -1.20", "Si -0.45 -3.14 -1.20", "Si 4.98 2.30 -1.20", "Si 2.15 5.13 -1.20", "Si 0.85 1.00 -2.46", "Si -1.87 -1.72 -2.46", "Si 3.56 3.71 -2.46", "Si 3.57 -1.73 -2.67", "Si -1.87 3.71 -2.67", "Si 0.85 -4.44 -2.67", "Si -4.59 0.99 -2.67", "Si -0.51 -0.37 -3.85", "Si 2.21 2.35 -3.85", "Si -3.23 -3.08 -3.85", "Si 2.21 -3.08 -4.00", "Si -3.23 2.35 -4.00", "Si 0.83 -1.70 -5.28", "Si -1.84 0.97 -5.28"]}, "notes_on_the_results": {"doubts": ["The run reached its limit of time at 702 fs, so more might yet have happened."]}, "run_times": ["r²SCAN relaxation in VASP (192 atoms): 1,748 s on 32 vCPUs (AMD EPYC).", "single points of a free atom or molecule in VASP, in several spin states (r²SCAN) (1 atoms): 139 s on 16 vCPUs (AMD EPYC).", "a leg of a r²SCAN trajectory in VASP, 7 runs (193 atoms): 1,748 to 7,520 s each on 32 vCPUs (AMD EPYC, Intel Xeon).", "single points in VASP (r²SCAN, r²SCAN+rVV10, PBEsol, RPBE), 3 runs (192 to 193 atoms): 496 to 1,089 s each on 32 vCPUs (AMD EPYC, Intel Xeon).", "single points of a free atom or molecule in VASP, in several spin states (r²SCAN, r²SCAN+rVV10, PBEsol, RPBE) (1 atoms): 111 s on 16 vCPUs (AMD EPYC).", "r²SCAN relaxation in VASP, after an impact (193 atoms): 6,417 s on 32 vCPUs (Intel Xeon).", "single point in VASP (r²SCAN), 2 runs (192 to 193 atoms): 1,005 to 2,195 s each on 32 vCPUs (AMD EPYC).", "r²SCAN single point in VASP, with Bader's charges by critic2 (192 atoms): 302 s on 32 vCPUs (Intel Xeon)."]}